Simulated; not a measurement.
{"capacitor": "A film of polar (Pca2₁) Hf₀.₅Zr₀.₅O₂ (001), 8 cation planes thick, at the polar bulk's lattice, between Ir(110) electrodes, polarised upwards, with one O moved from the film's outermost layer into the electrode at the bottom face", "model": "It's a periodic stack at 0 K, which starts as one domain with abrupt, coherent interfaces, though the search may move their outermost anions. One slab of the electrode joins the film's top to the next image's bottom, which shorts the capacitor. The cell's area is 79.2 Å², each plane has 6 of the film's cations, and the electrodes are strained onto it. The alloy is one ordered arrangement, with the same composition in every layer, so its gap can differ from a random alloy's. Unless a change is named, the film starts stoichiometric, with each face ending in half of a plane of O, one for each outermost cation. Polarisation is counted from the cubic fluorite's, with every O kept between its two planes of cations.", "method": "Plane-wave PAW DFT in VASP 6.6.1 at 520 eV, with 2 irreducible k-points, Gaussian smearing of 0.15 eV and no spin. For each face the learned potential PET-MAD proposed structures, from a basin-hopping search of the registry and the outermost atoms' places, at one orientation of the electrode. Where it found several low ones, they were ranked by three DFT steps each, in a film of 6 cation planes whose middle was held as in the bulk. The whole stack's atoms and its third cell vector were then relaxed in r²SCAN+rVV10, with PET-MAD proposing the steps. Every other method is a single point on that structure. In that relaxed stack PET-MAD tried 18 anions to take and 24 places for the atom. After three DFT steps its best starts had 0.00 eV and 0.03 eV over the one that was relaxed in r²SCAN+rVV10, as a neutral cell. The defect repeats every 79 Å² (1.3×10¹⁴ cm⁻²), with its nearest image 5.2 Å away. A defect can trade electrons with the electrodes, and a charged one is then a sheet of charge, which can cost more than a dilute one would. No atom enters or leaves the cell. Where atoms took each other's sites, the defect is given where it ended. The emptied site is carried with the cation planes beside it. The bands' shifts are those of the electrostatic potential at the cations. A barrier is the distance from the Fermi level to the film's band edge, extrapolated to its outermost cations along the straight line of the electrostatic potential at its middle's atoms, whose slope is the field. In a polar (001) fluorite that line is fitted with a tail from each face, which falls to 31% a plane, so its field is the one that the middle would have without the faces' distortions. r²SCAN+rVV10's edges are those of a crystal that repeats the film's middle, on a Γ-centred mesh and without spin–orbit coupling. A layer's offset is null where it lacks a fifth or more of the bulk's anions. The outermost layer has the O on both sides of the outermost cations.", "known_errors": "Against measurements of which electrode takes more oxygen from Hf₀.₅Zr₀.₅O₂, three of four pairs are in the right order, which just misses our mark. TiN rightly comes before RuO₂, Mo and Pt, but W wrongly comes after Pt, by 0.3 eV (9%). Faces of nearly the same energy can have very different barriers, and the search can miss a lower one. Between HfO₂, Hf₀.₅Zr₀.₅O₂ and ZrO₂ on one electrode, beyond the usual shift between those films, 30% of the barriers differed by over 0.25 eV (14% of their mean), and the worst by 2.5 eV, which can reverse the change on switching. So such a difference may come from the face that was found, and not from the film or electrode.", "numerical_checks": "The relaxation took 5 DFT points, and left a largest force of 0.007 eV/Å. A single point with spin ended with no moment over 0.05 µB.", "the_film's_bulk": {"lattice": "stress-free", "atoms_in_its_cell": 12, "that_cell's_r²SCAN+rVV10_edges_A": [5.245, 5.035, 5.057], "angles_deg": [90.0, 90.0, 90.0], "gaps_eV": {"r²SCAN+rVV10": 4.59, "PBEsol": 4.03, "LDA": 3.97, "RPBE": 4.14, "TASK": 5.33, "HSE06": 5.75}, "the_polar_phase's_r²SCAN+rVV10_polarisation_across_the_film_uC_per_cm2": 54.7, "its_PBEsol_optical_permittivity": 5.22}, "the_electrodes": {"crystal": "fcc Ir", "face": "Ir(110)", "r²SCAN+rVV10_bulk_a_b_c_A": [3.847, 3.847, 3.847], "principal_strains_to_fit_the_film_percent": [-1.8, -3.6], "atomic_planes": 7, "atoms_in_its_first_plane": {"Ir": 8}}, "energy_to_make_it_eV": {"r²SCAN+rVV10": 4.74, "PBEsol": 4.66, "LDA": 4.62, "RPBE": 4.56, "the_methods_agree_in_sign": "yes", "PBEsol_on_a_finer_k-mesh": 4.63}, "without_the_defect": {"outcome": "It stays polar, with 106% of the bulk's polarisation across its middle.", "r²SCAN+rVV10_barriers_at_the_bottom_and_top_eV": {"for_electrons": [2.17, 2.53], "for_holes": [2.43, 2.07]}, "r²SCAN+rVV10_upward_field_MV_per_cm": 2.0}, "r²SCAN+rVV10_surroundings": {"the_emptied_site": {"height_above_the_bottom_cation_plane_A": -1.46, "its_nearest_atoms_before_A": "Ir 2.14; Ir 2.19; Zr 2.19; Hf 2.21; O 2.62; O 2.63; O 2.63; O 2.94", "and_after_A": "Ir 1.72; Ir 2.23; Zr 2.26; Hf 2.30; O 2.50; O 2.54; O 2.75; O 2.98"}, "the_moved_or_added_atom": {"height_above_the_bottom_cation_plane_A": -5.28, "its_nearest_atoms_A": "Ir 1.99; Ir 2.00; Ir 2.02; Ir 2.05; Ir 2.79; Ir 2.82; Ir 2.89; Ir 2.90", "Bader_charge_e": -0.86, "depth_past_the_electrode's_first_plane_of_metal_A": 2.43}, "electrons_that_the_electrode's_own_atoms_gain_at_the_bottom_and_top_by_Bader": [0.07, -0.05], "cation_planes_from_the_bottom": {"height_A": [0.0, 2.5, 5.04, 7.56, 10.08, 12.6, 15.11, 17.55], "cations'_offset_above_their_layer's_anions_A": [null, 0.3, 0.31, 0.31, 0.31, 0.32, 0.33, null], "that_offset_in_the_bulk_A": [0.29, 0.29, 0.29, 0.29, 0.29, 0.29, 0.29, 0.29], "states_at_the_Fermi_level_per_eV_and_cation": [0.046, 0.0033, 0.0002, 1.3e-05, 2.9e-05, 0.00039, 0.0051, 0.095], "cations'_mean_Bader_charge_e": [2.57, 2.67, 2.67, 2.67, 2.67, 2.67, 2.67, 2.44], "that_offset_without_the_defect_A": [null, 0.3, 0.31, 0.31, 0.31, 0.32, 0.33, null], "the_defect's_shift_of_the_bands_against_the_Fermi_level_eV": [0.0, -0.06, -0.05, -0.04, -0.03, -0.02, -0.01, 0.0]}}, "r²SCAN+rVV10_structure": {"formula": "O96Hf24Zr24Ir56", "cell_A": [[5.245, 0.0, 0.0], [0.005, 15.105, 0.0], [0.819, 0.003, 31.05]], "only_these_atoms_are_printed": "those within 4.5 Å of the defect", "the_emptied_site_x_y_z_A": [3.71, 3.85, -1.46], "atoms_x_y_z_A": "Ir 3.69 5.66 -8.56; Ir 1.07 5.66 -8.52; Ir 3.69 9.52 -8.48; Ir 1.07 9.50 -8.41; Ir 2.39 7.47 -7.19; Ir 5.01 7.55 -7.08; Ir 2.38 11.39 -7.05; Ir 3.74 9.52 -5.70; Ir 1.05 5.67 -5.68; Ir 0.99 9.48 -5.67; Ir 3.70 5.68 -5.65; O 2.40 8.12 -5.28; Ir 2.39 3.74 -4.37; Ir 5.01 3.78 -4.32; Ir 5.01 11.38 -4.31; Ir 2.39 11.33 -4.25; Ir 5.05 7.18 -3.78; Ir 2.43 7.12 -3.48; Ir 1.10 9.41 -3.05; Ir 3.73 9.40 -3.05; Ir 1.03 1.98 -2.81; Ir 3.66 2.07 -2.81; Ir 3.73 5.16 -2.56; Ir 1.08 5.28 -2.52; O 0.99 3.52 -1.36; O 3.77 8.89 -1.13; O 1.14 8.97 -1.12; Zr 2.44 2.53 -0.13; Hf 5.13 4.98 -0.05; Zr 2.48 7.72 -0.05; O 3.41 5.97 0.61; O 0.76 1.54 0.63; O 3.36 0.87 0.65; O 0.76 6.62 0.70; O 4.04 3.52 1.00; O 1.41 3.97 1.14; Hf 0.18 2.60 2.41; Zr 2.80 4.97 2.42"}, "run_times": ["r²SCAN+rVV10 relaxation of the film's bulk crystal in VASP (12 atoms): 974 s on 32 vCPUs (AMD EPYC).", "r²SCAN+rVV10, PBEsol, LDA, RPBE, TASK band edges of the film's bulk crystal in VASP (12 atoms): 110 s on 32 vCPUs (AMD EPYC).", "HSE06 band edges of the film's bulk crystal in VASP (12 atoms): 2,856 s on 32 vCPUs (AMD EPYC).", "r²SCAN+rVV10 Berry phases and PBEsol optical permittivity of the film's bulk crystal in VASP (12 atoms): 1,084 s on 32 vCPUs (AMD EPYC).", "r²SCAN+rVV10 relaxation of an electrode's bulk crystal in VASP (4 atoms): 359 s on 16 vCPUs (AMD EPYC).", "search for an interface's structure with the learned potential PET-MAD, 2 runs (128 atoms): 910 to 1,161 s each on 32 vCPUs (AMD EPYC).", "first relaxation of a capacitor with the learned potential PET-MAD, 8 runs (164 to 200 atoms): 18 to 28 s each on 8 vCPUs (Intel Xeon).", "r²SCAN+rVV10 relaxation of a capacitor in VASP, with steps from PET-MAD, 11 runs (164 to 200 atoms): 1,592 to 5,607 s each on 32 vCPUs (AMD EPYC, Intel Xeon).", "search for a defect's site with the learned potential PET-MAD, 2 runs (200 atoms): 337 to 626 s each on 32 vCPUs (AMD EPYC, Intel Xeon).", "r²SCAN+rVV10 single point of a capacitor in VASP, with Bader charges by critic2, 2 runs (200 atoms): 2,165 to 2,499 s each on 32 vCPUs (AMD EPYC).", "PBEsol, LDA, RPBE single points of a capacitor in VASP, 2 runs (200 atoms): 1,685 to 1,904 s each on 32 vCPUs (AMD EPYC).", "PBEsol single point of a capacitor in VASP, 2 runs (200 atoms): 2,077 to 2,302 s each on 32 vCPUs (AMD EPYC).", "r²SCAN+rVV10 single point of a capacitor with spin in VASP, 2 runs (200 atoms): 3,153 to 3,495 s each on 32 vCPUs (AMD EPYC).", "TASK single point of a capacitor in VASP (200 atoms): 2,115 s on 32 vCPUs (AMD EPYC).", "r²SCAN+rVV10 band edges and Berry phase of a crystal that repeats the film's middle in VASP (12 atoms): 93 s on 32 vCPUs (AMD EPYC)."]}